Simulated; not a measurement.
{"formula": "K2GdIrO6", "space_group": "Fm-3m", "property": "magnetic ground state among collinear orders", "method": {"name": "r²SCAN", "program": "The DFT code, and the DFT code for spin–orbit coupling, in r²SCAN's locally collinear form", "known_error": "On compounds whose moments are Gd's in our tests, it told rightly whether a magnet has a net moment or is an antiferromagnet in 74 of 88, and gave a net moment to 14 of the 68 antiferromagnets. Its competing phases and elements may have used any of our builds. Put on one zero, their energies agreed within 0.13 meV per atom in nine of ten, but about one magnetic run in fifty ended in another state."}, "notes": ["The moments are spins alone, and a site's is that within a sphere whose radius is about 0.4 of its atom's shortest bond. That holds only a third to three quarters of a 4d or 5d ion's spin.", "The values with spin–orbit coupling rest on a further run, with no atom moved and the spins started along c. All the others leave it out.", "Without a U, r²SCAN can turn an insulating oxide or halide with moments into a metal.", "The magnetic orders were compared without spin–orbit coupling, which is strong on Ir, and can change which is lowest.", "r²SCAN can give a metal moments that are too large, or that the real one lacks, and can choose the wrong order."], "caution": "Some of these results are doubtful; see the notes after them.", "values": {"magnetic_order": "ferrimagnetic", "kind_of_order_is_decided_in_this_method": false, "net_moment_μB_per_formula_unit": 5.04, "magnetisation_T": 0.41, "site_moments_μB": {"Gd": 6.81, "Ir": -0.72, "O": -0.12}, "spin_polarisation_at_fermi_level_percent": -83, "with_spin_orbit": {"sizes_of_spin_moments_μB": {"Gd": 6.78, "Ir": 0.58}, "net_spin_moment_μB_per_formula_unit": 5.37}, "without_it_on_the_same_k_points": {"sizes_of_spin_moments_μB": {"Gd": 6.81, "Ir": 0.69}, "net_spin_moment_μB_per_formula_unit": 5.15}, "list_of_orders": [{"order": "the ground state's order (spins opposed in none of the Ir–Ir pairs at 5.88 Å and all of the Gd–Ir pairs at 4.16 Å)", "energy_meV_per_magnetic_atom": -33}, {"order": "spins opposed in half of the Ir–Ir pairs at 5.88 Å and half of the Gd–Ir pairs at 4.16 Å", "energy_meV_per_magnetic_atom": -32}, {"order": "spins opposed in 2/3 of the Ir–Ir pairs at 5.88 Å and 2/3 of the Gd–Ir pairs at 4.16 Å", "energy_meV_per_magnetic_atom": -22}, {"order": "parallel spins", "energy_meV_per_magnetic_atom": 0}]}, "structure": {"cell": {"a": 8.302}, "sites": [["K", "8c", 0.25, 0.25, 0.25], ["Gd", "4a", 0, 0, 0], ["Ir", "4b", 0.5, 0.5, 0.5], ["O", "24e", 0.2721, 0, 0]], "relaxed_in": "r²SCAN", "starting_structure": "a guess, made by putting other elements into another crystal's structure, and relaxing or resizing it with learned potentials"}, "ground_state": {"method": "r²SCAN", "program": "The DFT code, and the DFT code for spin–orbit coupling, in r²SCAN's locally collinear form", "energy_above_hull_meV_per_atom": 0}, "notes_on_the_results": {"notes": ["By their coarse meshes of k-points, the list's energies can be several meV off.", "The polarisation is averaged over about 0.1 eV, and is negative since it favours the minority spin.", "The magnetic order is undecided, since the lowest states are too close to rank with confidence. One of them has opposed spins and no net moment, and the values are for another. Spins are opposed in all of the Gd–Ir pairs at 4.15 Å and in none of the Gd–Gd pairs at 5.87 Å.", "This is the lowest state found from 14 collinear starts. The list's distances and energies, per Gd or Ir atom, are from rougher runs with fewer k-points, on the structure relaxed from parallel spins. With the two compared states relaxed and with the full k-points, this state lies 35 meV per Gd or Ir atom below parallel spins. The list leaves out further states, from −16.6 up.", "It isn't a half-metal: the majority spin has a gap of 0.41 eV, but the Fermi level lies 0.10 eV above it.", "With spin–orbit coupling, Ir's spin density can point many ways within each atom, and r²SCAN has no unique form for that. The run with it takes the locally collinear form, which follows the spin's direction at each point. The gap and Ir's spin can depend strongly on that choice, and on the code. The projected form, which is the DFT code's default and takes only the spin along one axis, tends to give narrower gaps, and the multicollinear form wider ones. None is known to be the most accurate.", "The integral of the spin density's size, whatever its direction, is 8.55 μB per formula unit with the coupling and 8.80 without it."]}}